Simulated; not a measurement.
{"material": "Im-3m V(110) on P4₂/nmc HfO₂(100)", "family": "metals on semiconductors and insulators", "design": {"substrate": "HfO2 P4_2/nmc", "film": "V", "fit": 1}, "method": "One abrupt interface between two stoichiometric slabs in vacuum, at 0 K, with the film strained to the substrate. Indices are on the axes of each space group's standard setting. Each crystal was relaxed beforehand in r²SCAN+rVV10 in VASP. The learned potential PET-MAD ranked its faces and endings, and with D3 chose the arrangement, and but for magnetic metals and some other magnets set the film's thinning and inner displacements and each slab's far face, which DFT holds as they are. r²SCAN+rVV10 in our DFT code (PAW, 480 eV, dipole correction) relaxed up to 6 Å on each side of the interface, and the same atoms of each slab alone, for up to three pairs of endings. The values are those of the pair with the highest work of separation less the cost of its two cuts, which is the potential's less what the bare slabs gain in DFT. Band edges are those of the unstrained bulk crystals in HSE06, plus any spin–orbit shift from r²SCAN in VASP, lined up by the atoms' potentials in each slab's middle, and followed to the interface along any field there.", "check_against_measurements": {"summary": "The barriers were compared with published measurements on 249 pairs, whatever face was measured and with a pair's two barriers related by its measured gap, and were 0.45 eV off for electrons and 0.53 for holes (root mean square), with the largest misses on wide gaps. Their differences between two substrates under one metal beat predicting none, though for electrons only narrowly without the gaps of over 5 eV, but those between two metals on one substrate didn't: they were 0.44 eV off against 0.38, though 70% of those measured at 0.2 eV or more had the right sign. The works were compared with those of 62 pairs, mostly from liquid drops on ceramics or glass and then raised by 28% (the median by which the solid metals' calculated surface energies exceed their liquids' measured surface tensions), and were 0.76 J/m² too high on average, most of all on nitrides, SiC and diamond, and their differences were worse than predicting none (1.04 against 0.54 J/m²). The dipole is unchecked. Where two metals' barriers were calculated to differ by 0.65 eV or more, the measured difference was typically a third of that, so a ranking of metals is the calculation's, and may not hold in real contacts. The 25 electron barriers that were calculated at 0.6 eV or less, with 1.5 eV or more for holes, were 0.5 eV too low on average. About a fifth of the library was added after this comparison: most of its magnets, ordered alloys and semimetals, every crystal of over 24 atoms, and those with Pr, Nd or a noble gas. Eleven electron barriers with those metals, seven of them Cr's, were then 0.77 eV off, or 0.43 without Cr on BN, which was 2.2 eV too low. Three more were stopped unfinished.", "properties": {"electron barrier": {"bar": "missed, with an error in a change of substrate of 0.63 eV, against a bar of 0.40 and 1.31 for predicting no change", "least_change_taken_as_resolved": "0.65 eV"}, "hole barrier": {"bar": "missed, with an error in a change of substrate of 0.80 eV, against a bar of 0.40 and 1.71 for predicting no change", "least_change_taken_as_resolved": "0.8 eV"}}, "failed": {"a barrier's change between two metals on one substrate": "an error of 0.44 eV, against a bar of 0.40 and 0.38 for predicting no change", "work of separation": "an error in a change of 1.04 J/m², against a bar of 0.45 and 0.54 for predicting no change"}}, "known_limit": "Against measurements of liquid metals on crystals with a gap, this method's works of separation did worse than predicting no change. They are those of ideal, clean faces, and can be many times the measured ones, above all on diamond, SiC and nitrides.", "warnings": ["V is taken to have no magnetic order, and so has no spin here, whether or not r²SCAN would give it a moment.", "Nothing tests how far the two crystals would react in time, or whether this interface could be grown. Other faces, endings or oxygen contents can give very different values."], "substrate": {"formula": "HfO2", "space_group": "P4_2/nmc", "lattice_lengths_A": [3.564, 3.564, 5.152], "face": "(100)", "cells_in_the_ending": 1, "outer_planes_before_relaxing": "HfO₂, HfO₂ at 1.8 Å", "on_the_relaxed_bare_face": "each element's outermost atom lies at a depth of 0.0 Å for O and 0.3 Å for Hf", "hse06_gap_eV": 6.3, "r2scan_rvv10_gap_without_spin_orbit_coupling_eV": 5.16, "spin_orbit_coupling_included": true, "bare_ionisation_energy_eV": 7.19, "bare_electron_affinity_eV": 0.88}, "film": {"formula": "V", "space_group": "Im-3m", "lattice_lengths_A": [2.979, 2.979, 2.979], "face": "(110)", "cells_in_the_ending": 1, "outer_planes_before_relaxing": "V, V at 2.1 Å", "note": "The lattice lengths are the unstrained crystal's, and the bare levels the strained film's.", "bare_work_function_eV": 5.04}, "fit": "6 cells of V(110) on 2 of HfO₂(100), with [1-1-1] along [001], in 36.7 Å² and 102 atoms; the film is strained by −0.1% and −2.3% in the plane and +1.7% along its normal", "values": {"electron_barrier_eV": 1.18, "hole_barrier_eV": 5.13, "work_of_separation_J_per_m2": 2.22, "shortest_distance_across_A": 1.94, "interface_dipole_eV": 2.98}, "standard_errors": {}, "definitions": {"electron_barrier_eV": "The substrate's conduction edge less the Fermi level.", "hole_barrier_eV": "The Fermi level less the substrate's valence edge.", "work_of_separation_J_per_m2": "The energy to part the interface into two relaxed slabs, with the film still strained.", "shortest_distance_across_A": "The shortest distance between an atom of the substrate and one of the film.", "interface_dipole_eV": "How far joining raises the film's levels against the substrate's, from where a common vacuum level puts them."}, "search": ["the learned potential PET-MAD, with D3's dispersion, relaxed 32 placings, and has a work of separation of 2.77 J/m² for this one", "HfO₂ ends, before relaxing and in one cell of its face, in HfO₂, HfO₂ at 1.8 Å"], "other_endings": [], "bonding": "shortest distance across 1.94 Å (V–O, the film's atom first); contacts within 1.17 times their covalent radii and 0.7 Å of both atoms' shortest: V–O 16.3 per nm² at 1.94–2.19 Å, V–Hf 5.4 per nm² at 2.67–2.73 Å", "structure": {"cell_A": [[0.0, 5.152, 0.0], [-7.128, 0.0, 0.0], [0.0, 0.0, 44.8]], "symbols": "Hf O O Hf O O Hf O O Hf O O Hf O O Hf O O Hf O O Hf O O Hf O O Hf O O Hf O O Hf O O Hf O O Hf O O Hf O O Hf O O Hf O O Hf O O Hf O O Hf O O Hf O O Hf O O V V V V V V V V V V V V V V V V V V V V V V V V V V V V V V V V V V V V", "substrate_atoms": 66, "positions_from_the_learned_potential_A": [[-3.56, 2.05, 7.37], [-1.78, 0.91, 7.03], [-1.78, 3.34, 7.1], [-1.78, 4.68, 8.64], [-3.56, 0.69, 8.88], [-3.57, 3.31, 8.93], [-3.56, 2.52, 10.86], [-1.78, 1.57, 10.85], [-1.78, 4.14, 10.7], [-1.78, 0.0, 12.54], [-3.56, 1.04, 12.54], [-3.56, 3.61, 12.54], [-3.56, 2.58, 14.32], [-1.78, 1.54, 14.32], [-1.78, 4.11, 14.32], [-1.78, 0.0, 16.1], [-3.56, 1.04, 16.1], [-3.56, 3.61, 16.1], [-3.56, 2.58, 17.88], [-1.78, 1.54, 17.88], [-1.78, 4.11, 17.88], [-1.78, 0.0, 19.66], [-3.56, 1.04, 19.66], [-3.56, 3.61, 19.66], [-3.6, 2.61, 21.39], [-1.87, 1.39, 21.49], [-1.8, 4.0, 21.38], [-1.83, 5.0, 23.2], [-3.6, 0.78, 23.58], [-3.11, 3.34, 23.32], [-3.86, 2.4, 24.94], [-2.03, 1.99, 25.91], [-1.18, 4.52, 25.18], [-0.0, 2.05, 7.37], [-5.35, 0.91, 7.03], [-5.35, 3.34, 7.1], [-5.35, 4.68, 8.64], [-7.13, 0.69, 8.88], [-0.0, 3.31, 8.93], [-7.13, 2.52, 10.86], [-5.35, 1.57, 10.85], [-5.35, 4.14, 10.7], [-5.35, 0.0, 12.54], [0.0, 1.04, 12.54], [0.0, 3.61, 12.54], [0.0, 2.58, 14.32], [-5.35, 1.54, 14.32], [-5.35, 4.11, 14.32], [-5.35, 0.0, 16.1], [0.0, 1.04, 16.1], [0.0, 3.61, 16.1], [0.0, 2.58, 17.88], [-5.35, 1.54, 17.88], [-5.35, 4.11, 17.88], [-5.35, 0.0, 19.66], [0.0, 1.04, 19.66], [0.0, 3.61, 19.66], [-0.14, 2.51, 21.39], [-5.4, 1.6, 21.65], [-5.08, 4.22, 21.54], [-5.57, 0.06, 23.31], [-0.21, 1.2, 23.32], [-7.12, 3.76, 23.05], [-0.07, 2.68, 24.9], [-5.59, 1.31, 25.09], [-5.4, 3.85, 24.95], [-6.59, 3.04, 37.77], [-5.4, 3.9, 35.76], [-6.59, 3.05, 33.6], [-5.41, 3.91, 31.46], [-6.56, 3.07, 29.34], [-5.42, 3.9, 27.04], [-1.84, 3.9, 37.77], [-0.65, 4.76, 35.76], [-1.84, 3.91, 33.6], [-0.65, 4.77, 31.47], [-1.83, 3.91, 29.37], [-0.68, 4.72, 27.04], [-4.22, 4.76, 37.77], [-3.03, 0.47, 35.76], [-4.21, 4.77, 33.6], [-3.02, 0.47, 31.48], [-4.23, 4.79, 29.31], [-2.97, 0.54, 27.22], [-6.59, 0.46, 37.77], [-5.4, 1.33, 35.76], [-6.59, 0.47, 33.6], [-5.4, 1.33, 31.45], [-6.59, 0.46, 29.31], [-5.45, 1.32, 27.1], [-1.84, 1.32, 37.77], [-0.65, 2.19, 35.76], [-1.84, 1.33, 33.6], [-0.65, 2.19, 31.48], [-1.86, 1.31, 29.37], [-0.69, 2.16, 27.47], [-4.22, 2.18, 37.77], [-3.03, 3.05, 35.76], [-4.21, 2.19, 33.6], [-3.04, 3.06, 31.48], [-4.24, 2.19, 29.34], [-3.05, 3.11, 27.45]], "relaxed_positions_A": [[-3.56, 2.05, 7.37], [-1.78, 0.91, 7.03], [-1.78, 3.34, 7.1], [-1.78, 4.68, 8.64], [-3.56, 0.69, 8.88], [-3.57, 3.31, 8.93], [-3.56, 2.52, 10.86], [-1.78, 1.57, 10.85], [-1.78, 4.14, 10.7], [-1.78, 0.0, 12.54], [-3.56, 1.04, 12.54], [-3.56, 3.61, 12.54], [-3.56, 2.58, 14.32], [-1.78, 1.54, 14.32], [-1.78, 4.11, 14.32], [-1.78, 0.0, 16.1], [-3.56, 1.04, 16.1], [-3.56, 3.61, 16.1], [-3.56, 2.58, 17.88], [-1.78, 1.54, 17.88], [-1.78, 4.11, 17.88], [-1.78, 0.0, 19.66], [-3.56, 1.04, 19.66], [-3.56, 3.61, 19.66], [-3.61, 2.63, 21.45], [-1.86, 1.44, 21.44], [-1.81, 4.04, 21.37], [-1.83, 5.04, 23.21], [-3.6, 0.86, 23.47], [-3.12, 3.39, 23.33], [-3.86, 2.43, 24.98], [-2.02, 2.01, 25.96], [-1.11, 4.56, 25.12], [-0.0, 2.05, 7.37], [-5.35, 0.91, 7.03], [-5.35, 3.34, 7.1], [-5.35, 4.68, 8.64], [-7.13, 0.69, 8.88], [-0.0, 3.31, 8.93], [-7.13, 2.52, 10.86], [-5.35, 1.57, 10.85], [-5.35, 4.14, 10.7], [-5.35, 0.0, 12.54], [0.0, 1.04, 12.54], [0.0, 3.61, 12.54], [0.0, 2.58, 14.32], [-5.35, 1.54, 14.32], [-5.35, 4.11, 14.32], [-5.35, 0.0, 16.1], [0.0, 1.04, 16.1], [0.0, 3.61, 16.1], [0.0, 2.58, 17.88], [-5.35, 1.54, 17.88], [-5.35, 4.11, 17.88], [-5.35, 0.0, 19.66], [0.0, 1.04, 19.66], [0.0, 3.61, 19.66], [-0.14, 2.53, 21.43], [-5.41, 1.62, 21.58], [-5.07, 4.25, 21.53], [-5.58, 0.09, 23.35], [-0.22, 1.24, 23.29], [-7.12, 3.78, 23.03], [-0.08, 2.7, 24.95], [-5.57, 1.33, 25.04], [-5.4, 3.88, 24.92], [-6.61, 3.09, 37.81], [-5.42, 3.96, 35.8], [-6.61, 3.1, 33.64], [-5.45, 3.97, 31.45], [-6.57, 3.13, 29.4], [-5.39, 3.96, 27.07], [-1.86, 3.95, 37.81], [-0.67, 4.82, 35.8], [-1.85, 3.96, 33.64], [-0.68, 4.83, 31.51], [-1.85, 3.99, 29.4], [-0.71, 4.83, 27.0], [-4.23, 4.81, 37.81], [-3.04, 0.52, 35.8], [-4.23, 4.82, 33.64], [-3.03, 0.53, 31.52], [-4.27, 4.88, 29.34], [-3.0, 0.61, 27.34], [-6.61, 0.52, 37.81], [-5.42, 1.38, 35.8], [-6.61, 0.53, 33.64], [-5.39, 1.4, 31.47], [-6.6, 0.53, 29.31], [-5.47, 1.43, 27.16], [-1.86, 1.38, 37.81], [-0.67, 2.24, 35.8], [-1.85, 1.39, 33.64], [-0.66, 2.26, 31.52], [-1.86, 1.36, 29.45], [-0.66, 2.28, 27.52], [-4.23, 2.24, 37.81], [-3.04, 3.1, 35.8], [-4.23, 2.25, 33.64], [-3.06, 3.11, 31.54], [-4.25, 2.29, 29.37], [-3.04, 3.18, 27.47]], "largest_force_eV_per_A": 0.058}, "run_times": ["structure search with the learned potential PET-MAD and D3 (102 atoms): 314 s on 16 vCPUs (AMD EPYC).", "r²SCAN+rVV10 potentials and edges of a bulk crystal in our DFT code (6 atoms): 4 s on 16 vCPUs (AMD EPYC).", "HSE06 band edges of a bulk crystal in our DFT code (6 atoms): 7 s on 16 vCPUs (AMD EPYC).", "r²SCAN+rVV10 relaxation of a slab in our DFT code, 3 runs (36 to 102 atoms): 51 to 424 s each on 16 vCPUs (AMD EPYC, Intel Xeon).", "r²SCAN+rVV10 single point of a slab in our DFT code, 3 runs (36 to 102 atoms): 32 to 414 s each on 16 vCPUs (AMD EPYC, Intel Xeon)."]}